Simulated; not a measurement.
{"formula": "Na2Ga2SiS6", "space_group": "Fdd2", "property": "effective masses", "method": {"name": "r²SCAN without spin–orbit coupling or phonons, as the bare bands' conductivity masses, averaged over each edge's carriers at 300 K", "program": "The DFT code and BoltzTraP2 26.3.1", "known_error": "In our tests against HSE06 with spin–orbit coupling, r²SCAN's mean masses were 8% off for the electrons of 12 semiconductors and 13% off for the holes of nine, which were mostly too light."}, "notes": ["A carrier's mass is the harmonic mean over directions.", "The distance to the next band is the least at one k-point, among the states within 0.1 eV of the edge.", "The remaining notes are on the crystal's structure and ground state.", "The gap in r²SCAN is typically 20 to 30% too narrow, by our tests."], "structure": {"cell": {"a": 12.517, "b": 22.257, "c": 7.327}, "sites": [["Na", "16b", 0.0839, 0.209, 0], ["Ga", "16b", 0.1052, 0.1183, 0.5372], ["Si", "8a", 0, 0, 0.2518], ["S", "16b", 0.0514, 0.4278, 0.584], ["S", "16b", 0.0692, 0.3594, 0.0683], ["S", "16b", 0.1161, 0.2739, 0.6671]], "relaxed_in": "r²SCAN", "starting_structure": "a guess, made by putting other elements into another crystal's structure, and relaxing or resizing it with learned potentials"}, "values": {"electron_mass_mₑ": 0.39, "electron_masses_by_direction_mₑ": {"along a": 0.27, "along c": 0.43, "along b": 0.64}, "electron_density_of_states_mass_mₑ": 0.39, "effective_density_of_conduction_states_at_300_K_per_cm3": 6.2e+18, "conduction_bottom_at": "Γ", "distance_to_the_next_conduction_band_eV": 0.28, "hole_mass_mₑ": 1.4, "hole_masses_by_direction_mₑ": {"along a": 0.93, "along c": 1.3, "along b": 3.0}, "hole_density_of_states_mass_mₑ": 1.3, "effective_density_of_valence_states_at_300_K_per_cm3": 3.7e+19, "valence_top_at": "Γ", "distance_to_the_next_valence_band_eV": 0.09}, "ground_state": {"method": "r²SCAN", "program": "dft", "energy_above_hull_meV_per_atom": 0, "magnetic_order": "none"}, "run_times": {"this_property": ["r²SCAN single point with band energies, 6 runs (22 atoms, 20 k-points): from 21 s (bands at 27 k-points) to 2.8 min (bands at 320 k-points) on 16 vCPUs (Intel Xeon), summing to 6.7 min.", "BoltzTraP2, band interpolation and Boltzmann transport (22 atoms, 8 bands, 396 irreducible k-points): 6 s on 4 vCPUs (AMD EPYC).", "Together these used 1.8 vCPU-hours."]}}